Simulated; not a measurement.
{"formula": "RaGdAgSe3", "space_group": "Cmcm", "property": "magnetic ground state among collinear orders", "method": {"name": "r²SCAN+rVV10", "program": "dft", "known_error": "On compounds whose moments are Gd's in our tests, it told rightly whether a magnet has a net moment or is an antiferromagnet in 74 of 88, and gave a net moment to 14 of the 68 antiferromagnets."}, "notes": ["The moments are spins alone, and a site's is that within a sphere whose radius is about 0.4 of its atom's shortest bond.", "The values with spin–orbit coupling rest on a further run, with no atom moved and the spins started along c. All the others leave it out.", "Nearly all the compounds of Ra from which the hull is built are copies of like elements' compounds, so a missing competing phase is likelier than usual.", "The gap in r²SCAN+rVV10 is typically 20 to 30% too narrow, by our tests."], "caution": "Some of these results are doubtful; see the notes after them.", "values": {"magnetic_order": "antiferromagnetic", "kind_of_order_is_decided_in_this_method": true, "net_moment_μB_per_formula_unit": 0.0, "site_moments_μB": {"Gd": [6.99, -6.99]}, "with_spin_orbit": {"sizes_of_spin_moments_μB": {"Gd": 6.96}}, "without_it_on_the_same_k_points": {"sizes_of_spin_moments_μB": {"Gd": 6.98}}, "list_of_orders": [{"order": "the ground state's order (spins opposed in all of the Gd–Gd pairs at 4.31 Å, none at 5.39 Å and half at 7.51 Å)", "energy_meV_per_magnetic_atom": -0.9}, {"order": "spins opposed in all of the Gd–Gd pairs at 4.31 Å, half at 5.39 Å and half at 7.51 Å", "energy_meV_per_magnetic_atom": -0.9}, {"order": "spins opposed in all of the Gd–Gd pairs at 4.31 Å, all at 5.39 Å and half at 7.51 Å", "energy_meV_per_magnetic_atom": -0.8}, {"order": "spins opposed in none of the Gd–Gd pairs at 4.31 Å, all at 5.39 Å and all at 7.51 Å", "energy_meV_per_magnetic_atom": -0.4}, {"order": "parallel spins", "energy_meV_per_magnetic_atom": 0}]}, "structure": {"cell": {"a": 4.312, "b": 14.391, "c": 10.788}, "sites": [["Ag", "4c", 0, 0.4673, 0.25], ["Ra", "4c", 0, 0.7487, 0.25], ["Gd", "4a", 0, 0, 0], ["Se", "4c", 0, 0.0741, 0.25], ["Se", "8f", 0, 0.3652, 0.049]], "relaxed_in": "r²SCAN+rVV10", "starting_structure": "a guess, made by putting other elements into another crystal's structure, with its cell estimated from like compounds, by learned potentials and a fit to DFT's volumes"}, "ground_state": {"method": "r²SCAN+rVV10", "program": "dft", "energy_above_hull_meV_per_atom": 0}, "notes_on_the_results": {"notes": ["By their coarse meshes of k-points, the list's energies can be several meV off.", "The lowest orders that were compared lie within 1 meV per magnetic atom of each other, so in this method the crystal would order only below about 10 K, if at all, unless other pairs of spins couple more strongly.", "Spins are opposed in all of the Gd–Gd pairs at 4.31 Å and in none at 5.39 Å. The spins form alternating (110) layers, 4.1 Å apart.", "This is the lowest state found from nine collinear starts. The list's distances and energies, per Gd, are from rougher runs with fewer k-points, on the structure relaxed from parallel spins. With the full k-points, and relaxed only where that promised a gain, this state lies 0.8 meV per Gd below parallel spins. Relaxing this order promised next to no gain, so its structure is the one to which the parallel start relaxed. The list leaves out further states, from −0.4 up."]}}